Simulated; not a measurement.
{"formula": "Pt2CuSi4", "space_group": "R-3m", "property": "orbital make-up of the electronic states", "method": {"name": "r²SCAN, with Löwdin's projections of the states", "program": "our DFT code", "known_error": "In our tests on 61 crystals, our DFT code and VASP agreed within 0.05 eV on a centre and 1 point on a share nine times in ten, but another choice of orbitals often changes a share by 10 to 60% of itself, and typically moves a centre by 0.1 eV, or by 0.3 for an early metal's d and 0.7 for a metal's p."}, "notes": ["Our DFT code projects the states on free atoms' orbitals, made orthogonal by Löwdin's method, and our own script averages over energy, so counts and shares are approximate.", "A shell's centre is the mean energy of the middle 80% of its filled states, over all its element's atoms, and its marks are the means around their 10% and 90% points. Its count includes its share of the bonds, so a formally empty shell has one too.", "Energies are from the Fermi level, and states are counted down to −12 eV, or −17 for Si 3p. A shell may have gaps between its marks, so its centre is a mean and needn't be a level. Weight in a distant band can pull a mark far out, and the centre too.", "Densities of states are of both spins, and are converged to about 5%, except beside narrow peaks and in dips. Those at the Fermi level are averaged over about 0.1 eV, so beside a steep edge they take in its tail.", "The rest of the states lies in shells that aren't named, such as most elements' outer s, or in no orbital, as between the atoms. Most metals' empty p shells aren't projected on, so their neighbours' counts and shares take in part of that weight.", "These states are calculated without spin–orbit coupling, which would split Pt 5d."], "values": {"filled_shells": {"Pt 5d": {"electrons_per_atom": 8.9, "centre_eV": -5.23, "lower_mark_eV": -7.6, "upper_mark_eV": -2.7}, "Cu 3d": {"electrons_per_atom": 9.7, "centre_eV": -3.74, "lower_mark_eV": -5.3, "upper_mark_eV": -2.7}, "Si 3p": {"electrons_per_atom": 2.8, "centre_eV": -4.43, "lower_mark_eV": -8.9, "upper_mark_eV": -0.9}}, "states_at_the_fermi_level_per_eV_per_atom": 0.32, "mean_states_per_eV_per_atom_in_ranges_from_the_fermi_level": {"−1.5 to 0 eV": 0.33, "−0.3 to 0 eV": 0.3, "0 to 0.3 eV": 0.3, "0 to 1.5 eV": 0.24}, "shares_at_the_fermi_level_percent": {"Si 3p": 56, "Pt 5d": 15, "Cu 3d": 7, "the rest": 22}, "states_at_the_fermi_level_per_eV_per_atom_of_its_element": {"Pt 5d": 0.17, "Cu 3d": 0.17, "Si 3p": 0.31}}, "structure": {"cell": {"a": 3.876, "c": 25.022}, "sites": [["Pt", "6c", 0, 0, 0.0998], ["Cu", "3a", 0, 0, 0], ["Si", "6c", 0, 0, 0.1977], ["Si", "6c", 0, 0, 0.3832]], "relaxed_in": "r²SCAN", "starting_structure": "a guess, made by putting other elements into a known structure and scaling its cell"}, "ground_state": {"method": "r²SCAN", "program": "our DFT code", "energy_above_hull_meV_per_atom": 77, "magnetic_order": "none"}, "notes_on_the_results": {"notes": ["Within 1.5 eV of the Fermi level the density of states, per eV and atom and averaged over about 0.1 eV, is highest (0.44) at −1.40 eV. Within 1.5 eV of the Fermi level it is lowest (0.19) at +1.45 eV."]}, "run_times": {"this_property": ["Our DFT code, r²SCAN single point with density of states (7 atoms, 11×11×11 k-mesh, 20×20×20 k-mesh for the density of states): 20 s on 16 vCPUs (AMD EPYC)."]}}